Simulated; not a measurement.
{"material": "Im-3m Ta(110) on Fd-3m MgAl₂O₄(110)", "family": "metals on semiconductors and insulators", "design": {"substrate": "MgAl2O4", "film": "Ta", "fit": 1}, "method": "One abrupt interface between two stoichiometric slabs in vacuum, at 0 K, with the film strained to the substrate. Indices are on the axes of each space group's standard setting. Each crystal was relaxed beforehand in r²SCAN+rVV10 in VASP. The learned potential PET-MAD ranked its faces and endings, and with D3 chose the arrangement, and but for magnetic metals and some other magnets set the film's thinning and inner displacements and each slab's far face, which DFT holds as they are. r²SCAN+rVV10 in our DFT code (PAW, 480 eV, dipole correction) relaxed up to 6 Å on each side of the interface, and the same atoms of each slab alone, for up to three pairs of endings. The values are those of the pair with the highest work of separation less the cost of its two cuts, which is the potential's less what the bare slabs gain in DFT. Band edges are those of the unstrained bulk crystals in HSE06, plus any spin–orbit shift from r²SCAN in VASP, lined up by the atoms' potentials in each slab's middle, and followed to the interface along any field there.", "check_against_measurements": {"summary": "The barriers were compared with published measurements on 249 pairs, whatever face was measured and with a pair's two barriers related by its measured gap, and were 0.45 eV off for electrons and 0.53 for holes (root mean square), with the largest misses on wide gaps. Their differences between two substrates under one metal beat predicting none, though for electrons only narrowly without the gaps of over 5 eV, but those between two metals on one substrate didn't: they were 0.44 eV off against 0.38, though 70% of those measured at 0.2 eV or more had the right sign. The works were compared with those of 62 pairs, mostly from liquid drops on ceramics or glass and then raised by 28% (the median by which the solid metals' calculated surface energies exceed their liquids' measured surface tensions), and were 0.76 J/m² too high on average, most of all on nitrides, SiC and diamond, and their differences were worse than predicting none (1.04 against 0.54 J/m²). The dipole is unchecked. Where two metals' barriers were calculated to differ by 0.65 eV or more, the measured difference was typically a third of that, so a ranking of metals is the calculation's, and may not hold in real contacts. The 25 electron barriers that were calculated at 0.6 eV or less, with 1.5 eV or more for holes, were 0.5 eV too low on average. About a fifth of the library was added after this comparison: most of its magnets, ordered alloys and semimetals, every crystal of over 24 atoms, and those with Pr, Nd or a noble gas. Eleven electron barriers with those metals, seven of them Cr's, were then 0.77 eV off, or 0.43 without Cr on BN, which was 2.2 eV too low. Three more were stopped unfinished.", "properties": {"electron barrier": {"bar": "missed, with an error in a change of substrate of 0.63 eV, against a bar of 0.40 and 1.31 for predicting no change", "least_change_taken_as_resolved": "0.65 eV"}, "hole barrier": {"bar": "missed, with an error in a change of substrate of 0.80 eV, against a bar of 0.40 and 1.71 for predicting no change", "least_change_taken_as_resolved": "0.8 eV"}}, "failed": {"a barrier's change between two metals on one substrate": "an error of 0.44 eV, against a bar of 0.40 and 0.38 for predicting no change", "work of separation": "an error in a change of 1.04 J/m², against a bar of 0.45 and 0.54 for predicting no change"}}, "known_limit": "An outer plane is only partly filled on MgAl₂O₄(110) (which keeps AlO of a plane of Al₂O₂). Such a face's bare levels may be far from a real surface's, and so may the line-up where the crystals hardly bond. Against measurements of liquid metals on crystals with a gap, this method's works of separation did worse than predicting no change. They are those of ideal, clean faces, and can be many times the measured ones, above all on diamond, SiC and nitrides. Our DFT code often warns that a k-mesh, which is shifted off Γ, lacks the crystal's symmetry. For 107 bulk crystals with that warning, the HSE06 gaps were within 0.1 eV of VASP's. Its effect on the slabs is untested.", "warnings": ["Nothing tests whether the two crystals would react, or whether this interface could be grown. Other faces, endings or oxygen contents can give very different values."], "substrate": {"formula": "MgAl2O4", "space_group": "Fd-3m", "lattice_lengths_A": [8.062, 8.062, 8.062], "face": "(110)", "cells_in_the_ending": 1, "outer_planes_before_relaxing": "AlO, O at 0.3 Å, Mg₂Al₂O₄ at 1.6 Å, Al₂O₂ at 2.9 Å", "hse06_gap_eV": 7.27, "r2scan_rvv10_gap_without_spin_orbit_coupling_eV": 6.22, "spin_orbit_coupling_included": false, "bare_ionisation_energy_eV": 8.0, "bare_electron_affinity_eV": 0.73}, "film": {"formula": "Ta", "space_group": "Im-3m", "lattice_lengths_A": [3.294, 3.294, 3.294], "face": "(110)", "cells_in_the_ending": 1, "outer_planes_before_relaxing": "Ta, Ta at 2.3 Å", "note": "The lattice lengths are the unstrained crystal's, and the bare levels the strained film's.", "bare_work_function_eV": 4.95}, "fit": "6 cells of Ta(110) on 1 of MgAl₂O₄(110), with [1-1-1] along [1-10], in 46.0 Å² and 128 atoms; the film is strained by −0.1% and −0.1% in the plane and +0.1% along its normal", "values": {"electron_barrier_eV": 2.81, "hole_barrier_eV": 4.46, "work_of_separation_J_per_m2": 1.95, "shortest_distance_across_A": 2.18, "interface_dipole_eV": 1.41}, "standard_errors": {}, "definitions": {"electron_barrier_eV": "The substrate's conduction edge less the Fermi level.", "hole_barrier_eV": "The Fermi level less the substrate's valence edge.", "work_of_separation_J_per_m2": "The energy to part the interface into two relaxed slabs, with the film still strained.", "shortest_distance_across_A": "The shortest distance between an atom of the substrate and one of the film.", "interface_dipole_eV": "How far joining raises the film's levels against the substrate's, from where a common vacuum level puts them."}, "search": ["the learned potential PET-MAD, with D3's dispersion, relaxed 32 placings, and has a work of separation of 1.94 J/m² for this one", "MgAl₂O₄ ends, before relaxing and in one cell of its face, in AlO, O at 0.3 Å, Mg₂Al₂O₄ at 1.6 Å, Al₂O₂ at 2.9 Å"], "other_endings": [], "bonding": "shortest distance across 2.18 Å (Ta–O, the film's atom first); contacts within 1.17 times their covalent radii and 0.7 Å of both atoms' shortest: Ta–O 10.9 per nm² at 2.18–2.72 Å, Ta–Al 10.9 per nm² at 2.59–3.39 Å, Ta–Mg 2.2 per nm² at 3.51 Å", "structure": {"cell_A": [[5.7, 0.0, 0.0], [0.0, 8.062, 0.0], [0.0, 0.0, 44.8]], "symbols": "O Al O Mg Mg Al Al O O O O O O Al Al O O Mg Mg Al Al O O O O O O Al Al O O Mg Mg Al Al O O O O O O Al Al O O Mg Mg Al Al O O O O O O Al Al O O Mg Mg Al Al O O O O O O Al Al O O Mg Mg Al Al O O O O O O Al Al O O Mg Mg Al Al O O O O O Al O Ta Ta Ta Ta Ta Ta Ta Ta Ta Ta Ta Ta Ta Ta Ta Ta Ta Ta Ta Ta Ta Ta Ta Ta Ta Ta Ta Ta Ta Ta", "substrate_atoms": 98, "positions_from_the_learned_potential_A": [[3.7, 4.55, 7.14], [3.01, 3.0, 7.47], [2.93, 1.2, 7.34], [2.95, 5.98, 8.34], [5.48, 4.13, 8.39], [1.57, 0.89, 8.62], [4.17, 0.88, 8.76], [4.21, 2.74, 8.8], [4.38, 7.2, 8.65], [1.48, 2.97, 8.4], [1.4, 7.17, 8.55], [2.78, 1.15, 9.96], [0.07, 0.91, 9.68], [0.06, 6.99, 9.83], [2.87, 3.04, 10.1], [2.86, 4.9, 10.09], [0.0, 5.12, 10.06], [0.01, 1.99, 11.34], [2.85, 7.97, 11.45], [4.29, 5.06, 11.38], [1.42, 5.05, 11.37], [1.26, 6.92, 11.37], [1.56, 3.14, 11.4], [4.46, 6.94, 11.39], [4.14, 3.13, 11.45], [5.7, 5.15, 12.65], [2.85, 4.93, 12.65], [2.85, 3.02, 12.81], [5.7, 7.05, 12.81], [0.0, 0.9, 12.96], [2.85, 1.12, 12.96], [2.85, 6.05, 14.23], [5.7, 4.03, 14.23], [1.43, 1.01, 14.23], [4.28, 1.01, 14.23], [4.12, 2.91, 14.23], [4.43, 7.16, 14.23], [1.58, 2.91, 14.23], [1.27, 7.16, 14.23], [2.85, 1.12, 15.5], [5.7, 0.9, 15.5], [0.0, 7.05, 15.66], [2.85, 3.02, 15.66], [2.85, 4.93, 15.81], [5.7, 5.15, 15.81], [5.7, 2.02, 17.08], [2.85, 0.0, 17.08], [4.28, 5.04, 17.08], [1.43, 5.04, 17.08], [1.27, 6.95, 17.08], [1.58, 3.13, 17.08], [4.43, 6.95, 17.08], [4.12, 3.13, 17.08], [0.0, 5.15, 18.35], [2.85, 4.93, 18.35], [2.85, 3.02, 18.51], [0.0, 7.05, 18.51], [5.7, 0.9, 18.66], [2.85, 1.12, 18.66], [2.85, 6.05, 19.93], [0.0, 4.03, 19.93], [1.43, 1.01, 19.93], [4.28, 1.01, 19.93], [4.12, 2.91, 19.93], [4.43, 7.16, 19.93], [1.58, 2.91, 19.93], [1.27, 7.16, 19.93], [2.85, 1.12, 21.2], [0.0, 0.9, 21.2], [0.0, 7.05, 21.36], [2.85, 3.02, 21.36], [2.85, 4.93, 21.51], [0.0, 5.15, 21.51], [5.7, 1.99, 22.8], [2.85, 8.03, 22.73], [4.29, 5.03, 22.78], [1.42, 5.03, 22.78], [1.26, 6.93, 22.83], [1.57, 3.11, 22.73], [4.43, 6.93, 22.86], [4.14, 3.12, 22.74], [5.68, 5.13, 24.13], [2.85, 4.9, 24.01], [2.86, 2.97, 24.06], [0.02, 7.01, 24.33], [5.69, 0.89, 24.43], [2.89, 1.06, 24.33], [2.93, 6.19, 25.42], [5.69, 4.03, 25.82], [1.45, 0.96, 25.55], [4.3, 1.04, 25.71], [4.09, 2.93, 25.49], [4.49, 7.25, 25.82], [1.54, 2.89, 25.42], [1.33, 7.2, 25.66], [2.73, 1.02, 26.88], [2.76, 3.33, 26.68], [2.95, 5.12, 27.02], [5.43, 7.26, 37.66], [4.48, 0.54, 35.45], [5.43, 7.26, 33.09], [4.53, 0.48, 30.74], [5.45, 7.27, 27.96], [0.68, 1.89, 37.66], [5.43, 3.23, 35.45], [0.68, 1.88, 33.09], [5.43, 3.21, 30.78], [0.62, 1.87, 28.44], [1.63, 4.57, 37.66], [0.68, 5.92, 35.45], [1.63, 4.57, 33.09], [0.6, 5.97, 30.72], [1.47, 4.61, 28.63], [2.58, 7.26, 37.66], [1.63, 0.54, 35.45], [2.58, 7.26, 33.09], [1.67, 0.55, 30.67], [2.53, 7.3, 28.35], [3.53, 1.89, 37.66], [2.58, 3.23, 35.45], [3.53, 1.88, 33.09], [2.57, 3.26, 30.82], [3.6, 1.86, 28.68], [4.48, 4.57, 37.66], [3.53, 5.92, 35.45], [4.48, 4.57, 33.09], [3.46, 5.94, 30.73], [4.41, 4.64, 28.57]], "relaxed_positions_A": [[3.7, 4.55, 7.14], [3.01, 3.0, 7.47], [2.93, 1.2, 7.34], [2.95, 5.98, 8.34], [5.48, 4.13, 8.39], [1.57, 0.89, 8.62], [4.17, 0.88, 8.76], [4.21, 2.74, 8.8], [4.38, 7.2, 8.65], [1.48, 2.97, 8.4], [1.4, 7.17, 8.55], [2.78, 1.15, 9.96], [0.07, 0.91, 9.68], [0.06, 6.99, 9.83], [2.87, 3.04, 10.1], [2.86, 4.9, 10.09], [0.0, 5.12, 10.06], [0.01, 1.99, 11.34], [2.85, 7.97, 11.45], [4.29, 5.06, 11.38], [1.42, 5.05, 11.37], [1.26, 6.92, 11.37], [1.56, 3.14, 11.4], [4.46, 6.94, 11.39], [4.14, 3.13, 11.45], [5.7, 5.15, 12.65], [2.85, 4.93, 12.65], [2.85, 3.02, 12.81], [5.7, 7.05, 12.81], [0.0, 0.9, 12.96], [2.85, 1.12, 12.96], [2.85, 6.05, 14.23], [5.7, 4.03, 14.23], [1.43, 1.01, 14.23], [4.28, 1.01, 14.23], [4.12, 2.91, 14.23], [4.43, 7.16, 14.23], [1.58, 2.91, 14.23], [1.27, 7.16, 14.23], [2.85, 1.12, 15.5], [5.7, 0.9, 15.5], [0.0, 7.05, 15.66], [2.85, 3.02, 15.66], [2.85, 4.93, 15.81], [5.7, 5.15, 15.81], [5.7, 2.02, 17.08], [2.85, 0.0, 17.08], [4.28, 5.04, 17.08], [1.43, 5.04, 17.08], [1.27, 6.95, 17.08], [1.58, 3.13, 17.08], [4.43, 6.95, 17.08], [4.12, 3.13, 17.08], [0.0, 5.15, 18.35], [2.85, 4.93, 18.35], [2.85, 3.02, 18.51], [0.0, 7.05, 18.51], [5.7, 0.9, 18.66], [2.85, 1.12, 18.66], [2.85, 6.05, 19.93], [0.0, 4.03, 19.93], [1.43, 1.01, 19.93], [4.28, 1.01, 19.93], [4.12, 2.91, 19.93], [4.43, 7.16, 19.93], [1.58, 2.91, 19.93], [1.27, 7.16, 19.93], [2.85, 1.12, 21.2], [0.0, 0.9, 21.2], [0.0, 7.05, 21.36], [2.85, 3.02, 21.36], [2.85, 4.93, 21.51], [0.0, 5.15, 21.51], [5.7, 2.0, 22.81], [2.85, 8.03, 22.76], [4.29, 5.04, 22.79], [1.42, 5.04, 22.79], [1.26, 6.94, 22.79], [1.57, 3.12, 22.75], [4.44, 6.94, 22.82], [4.13, 3.13, 22.74], [5.7, 5.12, 24.12], [2.85, 4.9, 24.04], [2.86, 3.0, 24.1], [0.02, 7.02, 24.33], [5.71, 0.96, 24.46], [2.88, 1.12, 24.33], [2.92, 6.15, 25.5], [5.69, 4.05, 25.82], [1.49, 0.94, 25.57], [4.26, 0.98, 25.63], [4.1, 2.92, 25.54], [4.45, 7.25, 25.66], [1.56, 2.89, 25.52], [1.38, 7.22, 25.54], [2.82, 0.97, 26.94], [2.8, 3.32, 26.75], [2.99, 5.11, 27.13], [5.42, 7.39, 37.83], [4.47, 0.67, 35.62], [5.41, 7.38, 33.26], [4.5, 0.63, 30.95], [5.46, 7.39, 28.53], [0.67, 2.01, 37.83], [5.42, 3.35, 35.62], [0.66, 2.01, 33.26], [5.42, 3.34, 30.96], [0.62, 2.07, 28.65], [1.62, 4.7, 37.83], [0.67, 6.04, 35.62], [1.61, 4.7, 33.26], [0.62, 6.07, 30.93], [1.5, 4.73, 28.74], [2.57, 7.39, 37.83], [1.62, 0.67, 35.62], [2.56, 7.38, 33.26], [1.62, 0.65, 30.88], [2.5, 7.41, 28.5], [3.52, 2.01, 37.83], [2.57, 3.35, 35.62], [3.51, 2.01, 33.26], [2.57, 3.37, 30.99], [3.58, 1.94, 28.8], [4.47, 4.7, 37.83], [3.52, 6.04, 35.62], [4.46, 4.7, 33.26], [3.49, 6.07, 30.91], [4.41, 4.65, 28.71]], "largest_force_eV_per_A": 0.065}, "run_times": ["structure search with the learned potential PET-MAD and D3 (128 atoms): 435 s on 16 vCPUs (AMD EPYC).", "r²SCAN+rVV10 potentials and edges of a bulk crystal in our DFT code (14 atoms): 4 s on 16 vCPUs (AMD EPYC).", "HSE06 band edges of a bulk crystal in our DFT code (14 atoms): 11 s on 16 vCPUs (Intel Xeon).", "r²SCAN+rVV10 relaxation of a slab in our DFT code, 3 runs (30 to 128 atoms): 44 to 1,046 s each on 16 vCPUs (AMD EPYC, Intel Xeon).", "r²SCAN+rVV10 single point of a slab in our DFT code, 3 runs (30 to 128 atoms): 30 to 365 s each on 16 vCPUs (AMD EPYC, Intel Xeon)."]}